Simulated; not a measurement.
{"material": "Fd-3m PrMg₂(111) on I4₁/amd GdVO₄(110)", "family": "metals on semiconductors and insulators", "design": {"substrate": "GdVO4", "film": "PrMg2", "fit": 1}, "method": "One abrupt interface between two stoichiometric slabs in vacuum, at 0 K, with the film strained to the substrate. Indices are on the axes of each space group's standard setting. Each crystal was relaxed beforehand in r²SCAN+rVV10 in VASP. The learned potential PET-MAD ranked its faces and endings, and with D3 chose the arrangement, and but for magnetic metals and some other magnets set the film's thinning and inner displacements and each slab's far face, which DFT holds as they are. r²SCAN+rVV10 in our DFT code (PAW, 480 eV, dipole correction) relaxed up to 6 Å on each side of the interface, and the same atoms of each slab alone, for up to three pairs of endings. The values are those of the pair with the highest work of separation less the cost of its two cuts, which is the potential's less what the bare slabs gain in DFT. Band edges are those of the unstrained bulk crystals in HSE06, plus any spin–orbit shift from r²SCAN in VASP, lined up by the atoms' potentials in each slab's middle, and followed to the interface along any field there.", "check_against_measurements": {"summary": "The barriers were compared with published measurements on 249 pairs, whatever face was measured and with a pair's two barriers related by its measured gap, and were 0.45 eV off for electrons and 0.53 for holes (root mean square), with the largest misses on wide gaps. Their differences between two substrates under one metal beat predicting none, though for electrons only narrowly without the gaps of over 5 eV, but those between two metals on one substrate didn't: they were 0.44 eV off against 0.38, though 70% of those measured at 0.2 eV or more had the right sign. The works were compared with those of 62 pairs, mostly from liquid drops on ceramics or glass and then raised by 28% (the median by which the solid metals' calculated surface energies exceed their liquids' measured surface tensions), and were 0.76 J/m² too high on average, most of all on nitrides, SiC and diamond, and their differences were worse than predicting none (1.04 against 0.54 J/m²). The dipole is unchecked. Where two metals' barriers were calculated to differ by 0.65 eV or more, the measured difference was typically a third of that, so a ranking of metals is the calculation's, and may not hold in real contacts. The 25 electron barriers that were calculated at 0.6 eV or less, with 1.5 eV or more for holes, were 0.5 eV too low on average. About a fifth of the library was added after this comparison: most of its magnets, ordered alloys and semimetals, every crystal of over 24 atoms, and those with Pr, Nd or a noble gas. Eleven electron barriers with those metals, seven of them Cr's, were then 0.77 eV off, or 0.43 without Cr on BN, which was 2.2 eV too low. Three more were stopped unfinished.", "properties": {"electron barrier": {"bar": "missed, with an error in a change of substrate of 0.63 eV, against a bar of 0.40 and 1.31 for predicting no change", "least_change_taken_as_resolved": "0.65 eV"}, "hole barrier": {"bar": "missed, with an error in a change of substrate of 0.80 eV, against a bar of 0.40 and 1.71 for predicting no change", "least_change_taken_as_resolved": "0.8 eV"}}, "failed": {"a barrier's change between two metals on one substrate": "an error of 0.44 eV, against a bar of 0.40 and 0.38 for predicting no change", "work of separation": "an error in a change of 1.04 J/m², against a bar of 0.45 and 0.54 for predicting no change"}}, "known_limit": "Against measurements of liquid metals on crystals with a gap, this method's works of separation did worse than predicting no change. They are those of ideal, clean faces, and can be many times the measured ones, above all on diamond, SiC and nitrides. Where our DFT code holds a lanthanide's 4f shell in the core, it uses pslibrary's PAW files with an added f projector. That projector was set by agreement with VASP, so a repeat in VASP isn't wholly independent.", "warnings": ["The 4f electrons of Pr and Gd are held in the core, as for a trivalent atom, by pslibrary's PAW files with an added f projector that was set by agreement with VASP.", "Nothing tests how far the two crystals would react in time, or whether this interface could be grown. Other faces, endings or oxygen contents can give very different values."], "caution": "Some of these results are doubtful; see the notes after them.", "substrate": {"formula": "GdVO4", "space_group": "I4_1/amd", "lattice_lengths_A": [7.159, 7.159, 6.317], "face": "(110)", "cells_in_the_ending": 1, "outer_planes_before_relaxing": "O₂, GdV at 0.9 Å, O₂ at 1.9 Å, O₂ at 2.5 Å", "on_the_relaxed_bare_face": "each element's outermost atom lies at a depth of 0.0 Å for O, 0.9 Å for V and 1.1 Å for Gd", "hse06_gap_eV": 4.46, "r2scan_rvv10_gap_without_spin_orbit_coupling_eV": 3.31, "spin_orbit_coupling_included": true, "bare_ionisation_energy_eV": 8.73, "bare_electron_affinity_eV": 4.27}, "film": {"formula": "PrMg2", "space_group": "Fd-3m", "lattice_lengths_A": [8.689, 8.689, 8.689], "face": "(111)", "cells_in_the_ending": 1, "outer_planes_before_relaxing": "Pr, Mg at 0.6 Å, Pr at 1.3 Å", "on_the_relaxed_bare_face": "each element's outermost atom lies at a depth of 0.0 Å for Pr and 0.4 Å for Mg", "note": "The lattice lengths are the unstrained crystal's, and the bare levels the strained film's.", "bare_work_function_eV": 3.25}, "fit": "1 cell of PrMg₂(111) on 1 of GdVO₄(110), with [1-10] along [1-1-1], in 32.0 Å² and 66 atoms; the film is strained by +2.8% and −4.9% in the plane and +1.0% along its normal", "values": {"electron_barrier_eV": 0.33, "hole_barrier_eV": 4.13, "work_of_separation_J_per_m2": 1.8, "shortest_distance_across_A": 2.06, "interface_dipole_eV": -1.35}, "standard_errors": {"electron_barrier_eV": 0.2, "hole_barrier_eV": 0.2, "interface_dipole_eV": 0.2}, "definitions": {"electron_barrier_eV": "The substrate's conduction edge less the Fermi level.", "hole_barrier_eV": "The Fermi level less the substrate's valence edge.", "work_of_separation_J_per_m2": "The energy to part the interface into two relaxed slabs, with the film still strained.", "shortest_distance_across_A": "The shortest distance between an atom of the substrate and one of the film.", "interface_dipole_eV": "How far joining raises the film's levels against the substrate's, from where a common vacuum level puts them.", "standard_errors": "Rough allowances for tied endings, a field in a slab, charge in r²SCAN's bands or a semimetal's gap on the k-mesh. They aren't statistical, and leave out the method's own error."}, "search": ["the learned potential PET-MAD, with D3's dispersion, relaxed 32 placings of 2 pairs of endings, and has a work of separation of 2.16 J/m² for this one", "GdVO₄ ends, before relaxing and in one cell of its face, in O₂, GdV at 0.9 Å, O₂ at 1.9 Å, O₂ at 2.5 Å", "PrMg₂ ends, before relaxing and in one cell of its face, in Pr, Mg at 0.6 Å, Pr at 1.3 Å", "the potential has no spin, and was given Y in place of Gd and La in place of Pr"], "other_endings": ["in the same DFT with PrMg₂ ending in Mg₃, Pr at 1.9 Å, Mg at 2.5 Å, which ranks 0.59 J/m² behind: electron barrier 0.36 eV, hole barrier 4.10 eV, dipole −0.75 eV and work of separation 1.26 J/m², with a bare work function of 3.88 eV for PrMg₂ and Mg–O nearest across (its joined cell's furthest atom, of Mg, moved 0.34 Å; less sure, for charge in r²SCAN's own bands)"], "bonding": "shortest distance across 2.06 Å (Mg–O, the film's atom first); contacts within 1.17 times their covalent radii and 0.7 Å of both atoms' shortest: Mg–O 3.1 per nm² at 2.06 Å, Pr–O 18.8 per nm² at 2.30–2.65 Å", "structure": {"cell_A": [[5.967, 0.0, 0.0], [-2.623, 5.359, 0.0], [0.0, 0.0, 48.0]], "symbols": "O O Gd V O O O O Gd V O O O O Gd V O O O O Gd V O O O O Gd V O O O O Gd V O O O O Gd V O O O O Gd V O O Mg Mg Mg Pr Mg Pr Mg Mg Mg Pr Mg Pr Mg Mg Mg Pr Mg Pr", "substrate_atoms": 48, "positions_from_the_learned_potential_A": [[4.64, 1.23, 7.15], [-1.29, 4.13, 7.15], [2.98, 0.0, 8.24], [-1.31, 2.68, 8.02], [3.22, 2.31, 8.96], [0.12, 3.05, 8.97], [1.38, 0.43, 9.71], [1.96, 4.94, 9.72], [1.67, 2.68, 10.58], [-0.0, 0.0, 10.63], [-0.2, 1.41, 11.55], [3.54, 3.94, 11.54], [0.55, 3.94, 12.18], [2.79, 1.42, 12.18], [-1.31, 2.68, 13.1], [2.98, -0.0, 13.1], [-1.01, 4.93, 14.03], [4.35, 0.43, 14.03], [3.04, 3.11, 14.7], [0.3, 2.25, 14.7], [0.0, 0.0, 15.63], [1.67, 2.68, 15.63], [1.46, 4.1, 16.56], [1.88, 1.26, 16.56], [4.87, 1.26, 17.23], [-1.52, 4.1, 17.23], [2.98, -0.0, 18.17], [-1.31, 2.68, 18.17], [3.29, 2.25, 19.1], [0.06, 3.11, 19.1], [1.37, 0.43, 19.77], [1.98, 4.93, 19.77], [1.67, 2.68, 20.7], [0.0, -0.0, 20.7], [-0.18, 1.39, 21.7], [3.54, 3.93, 21.64], [0.64, 3.86, 22.35], [2.85, 1.42, 22.23], [4.62, 2.7, 23.18], [0.4, 5.35, 23.14], [-1.03, 4.92, 23.98], [4.29, 0.48, 24.2], [3.08, 3.22, 25.03], [-0.12, 2.36, 25.23], [0.1, 0.05, 25.42], [1.56, 2.66, 25.81], [3.59, 4.68, 27.5], [2.04, 1.17, 26.53], [3.01, 5.34, 40.85], [1.31, 2.62, 40.85], [0.02, 5.32, 40.83], [4.26, 2.67, 38.98], [1.25, 0.83, 38.35], [1.6, 4.34, 37.84], [2.85, 1.7, 35.84], [-1.45, 4.38, 35.85], [-0.14, 1.71, 35.84], [1.44, 4.44, 33.9], [4.4, 2.6, 33.31], [1.44, 0.72, 32.77], [0.06, 3.45, 30.75], [4.37, 0.79, 30.72], [3.02, 3.44, 30.83], [1.42, 0.79, 28.86], [1.66, 4.31, 28.16], [4.33, 2.58, 27.2]], "relaxed_positions_A": [[4.64, 1.23, 7.15], [-1.29, 4.13, 7.15], [2.98, 0.0, 8.24], [-1.31, 2.68, 8.02], [3.22, 2.31, 8.96], [0.12, 3.05, 8.97], [1.38, 0.43, 9.71], [1.96, 4.94, 9.72], [1.67, 2.68, 10.58], [-0.0, 0.0, 10.63], [-0.2, 1.41, 11.55], [3.54, 3.94, 11.54], [0.55, 3.94, 12.18], [2.79, 1.42, 12.18], [-1.31, 2.68, 13.1], [2.98, 0.0, 13.1], [-1.01, 4.93, 14.03], [4.35, 0.43, 14.03], [3.04, 3.11, 14.7], [0.3, 2.25, 14.7], [0.0, 0.0, 15.63], [1.67, 2.68, 15.63], [1.46, 4.1, 16.56], [1.88, 1.26, 16.56], [4.87, 1.26, 17.23], [-1.52, 4.1, 17.23], [2.98, 0.0, 18.17], [-1.31, 2.68, 18.17], [3.29, 2.25, 19.1], [0.06, 3.11, 19.1], [1.37, 0.43, 19.77], [1.98, 4.93, 19.77], [1.67, 2.68, 20.7], [0.0, 0.0, 20.7], [-0.19, 1.39, 21.69], [3.56, 3.93, 21.62], [0.68, 3.82, 22.41], [2.86, 1.41, 22.23], [4.61, 2.71, 23.24], [0.44, 5.35, 23.15], [-1.01, 4.93, 23.98], [4.31, 0.51, 24.22], [3.02, 3.25, 25.04], [-0.21, 2.43, 25.42], [0.16, 0.09, 25.48], [1.5, 2.76, 25.85], [3.49, 4.72, 27.56], [2.01, 1.25, 26.63], [3.02, 5.29, 40.89], [1.33, 2.57, 40.88], [0.03, 5.27, 40.86], [4.28, 2.62, 39.01], [1.26, 0.78, 38.38], [1.61, 4.29, 37.87], [2.86, 1.65, 35.88], [-1.44, 4.33, 35.88], [-0.12, 1.66, 35.88], [1.45, 4.39, 33.93], [4.41, 2.55, 33.34], [1.32, 0.74, 32.78], [-0.02, 3.46, 30.76], [4.29, 0.81, 30.77], [2.96, 3.46, 30.89], [1.34, 0.81, 28.93], [1.58, 4.35, 28.24], [4.18, 2.54, 27.31]], "largest_force_eV_per_A": 0.065}, "notes_on_the_results": {"warnings": ["The Fermi level has reached r²SCAN's own conduction band, whose carriers hold it back, so the barriers are less sure. The edges are read just behind the relaxed atoms.", "The joined cell has rearranged, moving an atom of O in GdVO₄ by 2.3 Å, and another search could end elsewhere.", "The crystals have begun to react or mix, and the values include that. These atoms have lost at least half of their shortest bonds to their own crystal, and are bonded to the other: 1 O of GdVO₄ (from V to Mg)."]}, "run_times": ["structure search with the learned potential PET-MAD and D3 (66 atoms): 143 s on 16 vCPUs (AMD EPYC).", "r²SCAN+rVV10 potentials and edges of a bulk crystal in our DFT code (12 atoms): 6 s on 16 vCPUs (AMD EPYC).", "HSE06 band edges of a bulk crystal in our DFT code (12 atoms): 31 s on 16 vCPUs (AMD EPYC).", "r²SCAN+rVV10 relaxation of a slab in our DFT code, 3 runs (48 to 66 atoms): 112 to 1,333 s each on 16 vCPUs (AMD EPYC, Intel Xeon).", "r²SCAN+rVV10 single point of a slab in our DFT code, 3 runs (48 to 66 atoms): 152 to 678 s each on 16 vCPUs (AMD EPYC, Intel Xeon).", "r²SCAN+rVV10 relaxation of a slab in our DFT code, 2 runs (18 atoms): 62 to 86 s each on 16 vCPUs (Intel Xeon).", "r²SCAN+rVV10 single point of a slab in our DFT code, 2 runs (18 atoms): 20 to 21 s each on 16 vCPUs (Intel Xeon)."]}